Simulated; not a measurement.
{"formula": "Ti8Pt7Al15", "space_group": "Imm2", "property": "magnetic ground state among collinear orders", "method": {"name": "r²SCAN", "program": "dft", "known_error": "On metals with no moment on V to Ni or in an f shell in our tests, it told rightly whether a magnet has a net moment or is an antiferromagnet in 4 of 7, gave moments to 7 of 18 that have no magnetic order, and made weak magnets' moments several times too large. Its competing phases and elements may have used any of our builds. Put on one zero, their energies agreed within 0.13 meV per atom in nine of ten, but about one magnetic run in fifty ended in another state."}, "notes": ["The moments are spins alone, and a site's is that within a sphere whose radius is about 0.4 of its atom's shortest bond.", "A label such as Ti1 counts that element's sites, in the structure's order.", "The values with spin–orbit coupling rest on a further run, with no atom moved and the spins started along c. All the others leave it out.", "The polarisation is averaged over about 0.1 eV.", "r²SCAN can give a metal moments that are too large, or that the real one lacks, and can choose the wrong order."], "caution": "Some of these results are doubtful; see the notes after them.", "values": {"magnetic_order": "ferrimagnetic", "kind_of_order_is_decided_in_this_method": false, "net_moment_μB_per_formula_unit": 0.92, "magnetisation_T": 0.023, "site_moments_μB": {"Ti1": 0.66, "Ti3": [0.42, -0.42], "Ti4": [0.74, -0.74]}, "spin_polarisation_at_fermi_level_percent": 14, "with_spin_orbit": {"sizes_of_spin_moments_μB": {"Ti": {"from": 0.02, "to": 0.75}}, "net_spin_moment_μB_per_formula_unit": 0.92}, "without_it_on_the_same_k_points": {"sizes_of_spin_moments_μB": {"Ti": {"from": 0.02, "to": 0.74}}, "net_spin_moment_μB_per_formula_unit": 0.91}, "list_of_orders": [{"order": "spins opposed in none of the Ti4–Ti4 pairs at 3.63 Å, all of the Ti1–Ti4 pairs at 3.65 Å and none of the Ti2–Ti4 pairs at 4.95 Å", "energy_meV_per_magnetic_atom": -3.3}, {"order": "the ground state's order (spins opposed in all of the Ti4–Ti4 pairs at 3.63 Å and half of the Ti1–Ti4 pairs at 3.65 Å)", "energy_meV_per_magnetic_atom": -2.5}, {"order": "parallel spins", "energy_meV_per_magnetic_atom": 0}]}, "structure": {"cell": {"a": 8.658, "b": 8.695, "c": 12.266}, "sites": [["Ti", "2a", 0, 0, 0], ["Ti", "2a", 0, 0, 0.4251], ["Ti", "4c", 0.2419, 0, 0.5904], ["Ti", "8e", 0.2094, 0.215, 0.2096], ["Pt", "2a", 0, 0, 0.7139], ["Pt", "2b", 0, 0.5, 0.2137], ["Pt", "2b", 0, 0.5, 0.712], ["Pt", "8e", 0.2497, 0.2474, 0.9606], ["Al", "2a", 0, 0, 0.2133], ["Al", "4c", 0.2466, 0, 0.8346], ["Al", "4c", 0.3031, 0, 0.0595], ["Al", "4c", 0.3045, 0, 0.365], ["Al", "4d", 0, 0.2455, 0.5882], ["Al", "4d", 0, 0.2437, 0.8323], ["Al", "4d", 0, 0.3139, 0.0539], ["Al", "4d", 0, 0.3044, 0.3638]], "relaxed_in": "r²SCAN", "starting_structure": "a guess, made by putting other elements into another crystal's structure, and relaxing or resizing it with learned potentials"}, "ground_state": {"method": "r²SCAN", "program": "dft", "energy_above_hull_meV_per_atom": 0}, "notes_on_the_results": {"notes": ["By their coarse meshes of k-points, the list's energies can be several meV off.", "The magnetic order is undecided, since the lowest states are too close to rank with confidence. One of them has a net moment of 3.9 μB per formula unit, and the values are for another. Spins are parallel out to 2.91 Å, and opposed in all of the Ti4–Ti4 pairs at 3.63 Å and in half of the Ti1–Ti4 pairs at 3.66 Å.", "This is the lowest state found from 59 collinear starts. The list's distances and energies, per magnetic atom, are from rougher runs with fewer k-points, on the structure relaxed from parallel spins. With the two compared states relaxed and with the full k-points, this state lies 5.9 meV per magnetic atom below parallel spins. The order that is lowest in the list has no final run to set against this one, so the pattern of the opposed spins is in doubt. The list leaves out further states, from +4.6 up. The atoms that count as magnetic here are 7/8 of the Ti.", "In its magnetic order, a distortion shifts atoms by up to 0.02 Å, which is averaged out in the structure that is given."]}}